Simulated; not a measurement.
{"material": "P2₁/m Nb₂Se₃(10-1) on Fm-3m PbTe(100)", "family": "metals on semiconductors and insulators", "design": {"substrate": "PbTe", "film": "Nb2Se3", "fit": 1}, "method": "One abrupt interface between two stoichiometric slabs in vacuum, at 0 K, with the film strained to the substrate. Indices are on the axes of each space group's standard setting. Each crystal was relaxed beforehand in r²SCAN+rVV10 in VASP. The learned potential PET-MAD ranked its faces and endings, and with D3 chose the arrangement, and but for magnetic metals and some other magnets set the film's thinning and inner displacements and each slab's far face, which DFT holds as they are. r²SCAN+rVV10 in our DFT code (PAW, 480 eV, dipole correction) relaxed up to 6 Å on each side of the interface, and the same atoms of each slab alone, for up to three pairs of endings. The values are those of the pair with the highest work of separation less the cost of its two cuts, which is the potential's less what the bare slabs gain in DFT. Band edges are those of the unstrained bulk crystals in HSE06, plus any spin–orbit shift, lined up by the atoms' potentials in each slab's middle, and followed to the interface along any field there. The spin–orbit shifts of PbTe are HSE06's own, on that build. They're how far the whole zone's edges move, against the mean potential, when the coupling is turned on.", "check_against_measurements": {"summary": "The barriers were compared with published measurements on 249 pairs, whatever face was measured and with a pair's two barriers related by its measured gap, and were 0.45 eV off for electrons and 0.53 for holes (root mean square), with the largest misses on wide gaps. Their differences between two substrates under one metal beat predicting none, though for electrons only narrowly without the gaps of over 5 eV, but those between two metals on one substrate didn't: they were 0.44 eV off against 0.38, though 70% of those measured at 0.2 eV or more had the right sign. The works were compared with those of 62 pairs, mostly from liquid drops on ceramics or glass and then raised by 28% (the median by which the solid metals' calculated surface energies exceed their liquids' measured surface tensions), and were 0.76 J/m² too high on average, most of all on nitrides, SiC and diamond, and their differences were worse than predicting none (1.04 against 0.54 J/m²). The dipole is unchecked. Where two metals' barriers were calculated to differ by 0.65 eV or more, the measured difference was typically a third of that, so a ranking of metals is the calculation's, and may not hold in real contacts. The 25 electron barriers that were calculated at 0.6 eV or less, with 1.5 eV or more for holes, were 0.5 eV too low on average. About a fifth of the library was added after this comparison: most of its magnets, ordered alloys and semimetals, every crystal of over 24 atoms, and those with Pr, Nd or a noble gas. Eleven electron barriers with those metals, seven of them Cr's, were then 0.77 eV off, or 0.43 without Cr on BN, which was 2.2 eV too low. Three more were stopped unfinished.", "properties": {"electron barrier": {"bar": "missed, with an error in a change of substrate of 0.63 eV, against a bar of 0.40 and 1.31 for predicting no change", "least_change_taken_as_resolved": "0.65 eV"}, "hole barrier": {"bar": "missed, with an error in a change of substrate of 0.80 eV, against a bar of 0.40 and 1.71 for predicting no change", "least_change_taken_as_resolved": "0.8 eV"}}, "failed": {"a barrier's change between two metals on one substrate": "an error of 0.44 eV, against a bar of 0.40 and 0.38 for predicting no change", "work of separation": "an error in a change of 1.04 J/m², against a bar of 0.45 and 0.54 for predicting no change"}}, "known_limit": "Against measurements of liquid metals on crystals with a gap, this method's works of separation did worse than predicting no change. They are those of ideal, clean faces, and can be many times the measured ones, above all on diamond, SiC and nitrides. Our DFT code often warns that a k-mesh, which is shifted off Γ, lacks the crystal's symmetry. For 107 bulk crystals with that warning, the HSE06 gaps were within 0.1 eV of VASP's. Its effect on the slabs is untested.", "warnings": ["Nothing tests how far the two crystals would react in time, or whether this interface could be grown. Other faces, endings or oxygen contents can give very different values."], "caution": "Some of these results are doubtful; see the notes after them.", "substrate": {"formula": "PbTe", "space_group": "Fm-3m", "lattice_lengths_A": [6.508, 6.508, 6.508], "face": "(100)", "cells_in_the_ending": 1, "outer_planes_before_relaxing": "PbTe, PbTe at 3.3 Å", "on_the_relaxed_bare_face": "each element's outermost atom lies at a depth of 0.0 Å for Te and 0.2 Å for Pb", "hse06_gap_eV": 0.2, "r2scan_rvv10_gap_without_spin_orbit_coupling_eV": 1.03, "spin_orbit_coupling_included": true, "bare_ionisation_energy_eV": 4.7, "bare_electron_affinity_eV": 4.5}, "film": {"formula": "Nb2Se3", "space_group": "P2_1/m", "lattice_lengths_A": [6.554, 3.453, 9.237], "face": "(10-1)", "cells_in_the_ending": 1, "outer_planes_before_relaxing": "Se₂, NbSe at 0.6 Å, Nb₂ at 1.8 Å, NbSe at 3.1 Å", "on_the_relaxed_bare_face": "each element's outermost atom lies at a depth of 0.0 Å for Se and 1.0 Å for Nb", "note": "The lattice lengths are the unstrained crystal's, and the bare levels the strained film's.", "bare_work_function_eV": 4.87}, "fit": "3 cells of Nb₂Se₃(10-1) on 5 of PbTe(100), with [010] along [01-3], in 105.9 Å² and 130 atoms; the film is strained by +3.3% and −0.7% in the plane and −0.7% along its normal", "values": {"electron_barrier_eV": 0.02, "hole_barrier_eV": 0.18, "work_of_separation_J_per_m2": 0.41, "shortest_distance_across_A": 3.37, "interface_dipole_eV": 0.35}, "standard_errors": {}, "definitions": {"electron_barrier_eV": "The substrate's conduction edge less the Fermi level.", "hole_barrier_eV": "The Fermi level less the substrate's valence edge.", "work_of_separation_J_per_m2": "The energy to part the interface into two relaxed slabs, with the film still strained.", "shortest_distance_across_A": "The shortest distance between an atom of the substrate and one of the film.", "interface_dipole_eV": "How far joining raises the film's levels against the substrate's, from where a common vacuum level puts them."}, "search": ["the learned potential PET-MAD, with D3's dispersion, relaxed 32 placings, and has a work of separation of 0.47 J/m² for this one", "PbTe ends, before relaxing and in one cell of its face, in PbTe, PbTe at 3.3 Å", "Nb₂Se₃ ends, before relaxing and in one cell of its face, in Se₂, NbSe at 0.6 Å, Nb₂ at 1.8 Å, NbSe at 3.1 Å"], "other_endings": [], "bonding": "shortest distance across 3.37 Å (Se–Pb, the film's atom first); contacts within 1.17 times their covalent radii and 0.7 Å of both atoms' shortest: Nb–Te 0.9 per nm² at 3.53 Å", "structure": {"cell_A": [[4.602, 9.203, 0.0], [-9.203, 4.602, 0.0], [0.0, 0.0, 46.08]], "symbols": "Pb Te Pb Te Pb Te Pb Te Pb Te Pb Te Pb Te Pb Te Pb Te Pb Te Pb Te Pb Te Pb Te Pb Te Pb Te Pb Te Pb Te Pb Te Pb Te Pb Te Pb Te Pb Te Pb Te Pb Te Pb Te Pb Te Pb Te Pb Te Pb Te Pb Te Pb Te Pb Te Pb Te Pb Te Pb Te Se Se Se Nb Nb Nb Nb Se Se Se Se Se Se Nb Nb Nb Nb Se Se Se Se Se Se Nb Nb Nb Nb Se Se Se Se Se Se Nb Nb Nb Nb Se Se Se Se Se Se Nb Nb Nb Nb Se Se Se Se Se Se Nb Nb Nb Nb Se Se Se", "substrate_atoms": 70, "positions_from_the_learned_potential_A": [[-4.61, 4.61, 7.21], [-2.31, 6.9, 7.06], [-2.3, 6.9, 10.18], [-4.6, 4.6, 10.28], [-4.6, 4.6, 13.57], [-2.3, 6.9, 13.57], [-2.3, 6.9, 16.83], [-4.6, 4.6, 16.83], [-4.6, 4.6, 20.08], [-2.3, 6.9, 20.08], [-2.3, 6.88, 23.5], [-4.61, 4.58, 23.37], [-4.6, 4.67, 26.58], [-2.26, 6.82, 26.73], [-4.61, 9.21, 7.21], [-2.31, 11.51, 7.06], [-2.3, 11.5, 10.18], [-4.6, 9.2, 10.28], [-4.6, 9.2, 13.57], [-2.3, 11.5, 13.57], [-2.3, 11.5, 16.83], [-4.6, 9.2, 16.83], [-4.6, 9.2, 20.08], [-2.3, 11.5, 20.08], [-2.34, 11.49, 23.4], [-4.6, 9.17, 23.41], [-4.5, 9.23, 26.68], [-2.35, 11.49, 26.42], [-0.01, 0.01, 7.21], [-6.91, 6.9, 7.06], [-6.9, 6.9, 10.18], [-4.6, 13.8, 10.28], [0.0, 0.0, 13.57], [-6.9, 6.9, 13.57], [-6.9, 6.9, 16.83], [0.0, 0.0, 16.83], [0.0, 0.0, 20.08], [-6.9, 6.9, 20.08], [-6.89, 6.88, 23.38], [4.57, 9.19, 23.38], [-9.15, 4.66, 26.59], [-6.88, 6.87, 26.4], [-0.01, 4.61, 7.21], [2.3, 6.9, 7.06], [2.3, 6.9, 10.18], [-0.0, 4.6, 10.28], [0.0, 4.6, 13.57], [2.3, 6.9, 13.57], [2.3, 6.9, 16.83], [0.0, 4.6, 16.83], [0.0, 4.6, 20.08], [2.3, 6.9, 20.08], [2.3, 6.89, 23.44], [-0.03, 4.57, 23.4], [0.12, 4.61, 26.53], [2.27, 6.91, 26.46], [-0.01, 9.21, 7.21], [-2.31, 2.3, 7.06], [-2.3, 2.3, 10.18], [-0.0, 9.2, 10.28], [0.0, 9.2, 13.57], [-2.3, 2.3, 13.57], [-2.3, 2.3, 16.83], [0.0, 9.2, 16.83], [0.0, 9.2, 20.08], [-2.3, 2.3, 20.08], [-2.31, 2.28, 23.49], [-0.03, 9.18, 23.48], [0.06, 9.24, 26.65], [-2.33, 2.32, 26.58], [-7.52, 5.5, 38.85], [-0.64, 11.65, 39.02], [-1.7, 2.59, 38.5], [3.81, 9.43, 38.06], [-2.35, 12.51, 37.35], [-3.97, 3.72, 37.18], [-0.95, 2.22, 36.01], [-4.6, 13.63, 35.74], [-5.7, 4.59, 35.55], [1.03, 10.81, 35.4], [-0.83, 2.17, 33.09], [-3.28, 12.98, 33.05], [-4.38, 3.93, 32.76], [1.16, 10.74, 32.52], [4.2, 9.19, 31.38], [-6.64, 4.95, 31.18], [-3.55, 3.52, 30.43], [1.94, 10.34, 30.07], [-8.36, 5.94, 29.6], [-1.44, 12.06, 29.68], [-4.45, 11.64, 38.85], [-2.17, 8.58, 39.02], [1.37, 8.73, 38.5], [2.28, 6.36, 38.06], [-3.89, 9.44, 37.35], [-0.9, 9.86, 37.18], [2.12, 8.36, 36.01], [-6.13, 10.56, 35.74], [-2.63, 10.73, 35.55], [-0.5, 7.75, 35.4], [2.22, 8.28, 33.09], [-4.82, 9.92, 32.91], [-1.33, 10.07, 32.77], [-0.41, 7.68, 32.46], [2.54, 6.05, 31.35], [-3.45, 11.28, 31.2], [-0.51, 9.66, 30.44], [0.39, 7.29, 29.98], [-5.25, 12.01, 29.58], [-3.04, 9.06, 29.64], [-5.98, 8.57, 38.85], [-3.71, 5.51, 39.02], [-0.16, 5.66, 38.5], [0.74, 3.29, 38.06], [-5.42, 6.37, 37.35], [-2.44, 6.79, 37.18], [0.58, 5.29, 36.01], [-7.67, 7.5, 35.74], [-4.16, 7.66, 35.55], [-2.04, 4.68, 35.4], [0.68, 5.23, 33.11], [-6.37, 6.81, 32.93], [-2.89, 7.02, 32.69], [-1.92, 4.64, 32.46], [1.17, 3.27, 31.34], [-5.12, 8.11, 31.15], [-2.07, 6.62, 30.33], [-1.13, 4.25, 29.98], [-6.77, 8.99, 29.4], [-4.59, 5.9, 29.64]], "relaxed_positions_A": [[-4.61, 4.61, 7.21], [-2.31, 6.9, 7.06], [-2.3, 6.9, 10.18], [-4.6, 4.6, 10.28], [-4.6, 4.6, 13.57], [-2.3, 6.9, 13.57], [-2.3, 6.9, 16.83], [-4.6, 4.6, 16.83], [-4.6, 4.6, 20.08], [-2.3, 6.9, 20.08], [-2.31, 6.87, 23.44], [-4.62, 4.6, 23.37], [-4.64, 4.64, 26.5], [-2.27, 6.83, 26.78], [-4.61, 9.21, 7.21], [-2.31, 11.51, 7.06], [-2.3, 11.5, 10.18], [-4.6, 9.2, 10.28], [-4.6, 9.2, 13.57], [-2.3, 11.5, 13.57], [-2.3, 11.5, 16.83], [-4.6, 9.2, 16.83], [-4.6, 9.2, 20.08], [-2.3, 11.5, 20.08], [-2.35, 11.5, 23.37], [-4.62, 9.17, 23.4], [-4.59, 9.22, 26.57], [-2.39, 11.48, 26.41], [-0.01, 0.01, 7.21], [-6.91, 6.9, 7.06], [-6.9, 6.9, 10.18], [-4.6, 13.8, 10.28], [0.0, 0.0, 13.57], [-6.9, 6.9, 13.57], [-6.9, 6.9, 16.83], [0.0, 0.0, 16.83], [0.0, 0.0, 20.08], [-6.9, 6.9, 20.08], [-6.92, 6.89, 23.39], [4.55, 9.2, 23.37], [-9.2, 4.61, 26.49], [-6.92, 6.86, 26.47], [-0.01, 4.61, 7.21], [2.3, 6.9, 7.06], [2.3, 6.9, 10.18], [-0.0, 4.6, 10.28], [0.0, 4.6, 13.57], [2.3, 6.9, 13.57], [2.3, 6.9, 16.83], [0.0, 4.6, 16.83], [0.0, 4.6, 20.08], [2.3, 6.9, 20.08], [2.29, 6.89, 23.4], [-0.04, 4.58, 23.39], [0.04, 4.6, 26.5], [2.23, 6.91, 26.48], [-0.01, 9.21, 7.21], [-2.31, 2.3, 7.06], [-2.3, 2.3, 10.18], [-0.0, 9.2, 10.28], [0.0, 9.2, 13.57], [-2.3, 2.3, 13.57], [-2.3, 2.3, 16.83], [0.0, 9.2, 16.83], [0.0, 9.2, 20.08], [-2.3, 2.3, 20.08], [-2.33, 2.31, 23.46], [-0.04, 9.19, 23.46], [0.03, 9.21, 26.54], [-2.35, 2.33, 26.6], [-7.49, 5.52, 38.88], [-0.62, 11.67, 39.05], [-1.67, 2.61, 38.53], [3.83, 9.45, 38.08], [-2.33, 12.53, 37.38], [-3.95, 3.74, 37.21], [-0.93, 2.24, 36.03], [-4.58, 13.65, 35.76], [-5.68, 4.61, 35.57], [1.05, 10.83, 35.43], [-0.84, 2.22, 33.1], [-3.32, 13.01, 33.04], [-4.35, 3.94, 32.76], [1.2, 10.76, 32.49], [4.1, 9.07, 31.35], [-6.55, 4.86, 31.2], [-3.51, 3.51, 30.41], [1.98, 10.3, 30.04], [-8.3, 5.93, 29.73], [-1.39, 12.07, 29.62], [-4.43, 11.66, 38.88], [-2.15, 8.6, 39.05], [1.39, 8.75, 38.53], [2.3, 6.38, 38.08], [-3.86, 9.46, 37.38], [-0.88, 9.88, 37.21], [2.14, 8.38, 36.03], [-6.11, 10.58, 35.76], [-2.61, 10.75, 35.57], [-0.48, 7.76, 35.43], [2.22, 8.31, 33.13], [-4.8, 9.95, 32.94], [-1.28, 10.09, 32.78], [-0.38, 7.7, 32.43], [2.53, 6.16, 31.39], [-3.34, 11.25, 31.21], [-0.49, 9.66, 30.42], [0.42, 7.3, 29.96], [-5.14, 11.93, 29.54], [-2.98, 9.07, 29.6], [-5.96, 8.59, 38.88], [-3.68, 5.53, 39.05], [-0.14, 5.68, 38.53], [0.77, 3.31, 38.08], [-5.4, 6.39, 37.38], [-2.41, 6.81, 37.21], [0.61, 5.31, 36.03], [-7.64, 7.52, 35.76], [-4.14, 7.68, 35.57], [-2.01, 4.7, 35.43], [0.69, 5.28, 33.14], [-6.39, 6.85, 32.89], [-2.85, 7.02, 32.69], [-1.89, 4.64, 32.43], [1.16, 3.43, 31.36], [-4.99, 8.12, 31.2], [-2.06, 6.64, 30.29], [-1.09, 4.25, 29.95], [-6.65, 9.0, 29.48], [-4.56, 5.89, 29.63]], "largest_force_eV_per_A": 0.078}, "notes_on_the_results": {"warnings": ["Spin–orbit coupling may close or invert PbTe's gap, so its edges may be out by a few tenths of an eV.", "The comparison with measurements had no search of the whole zone, and took every spin–orbit shift from r²SCAN, so it doesn't test how the edges of PbTe are found here."]}, "run_times": ["structure search with the learned potential PET-MAD and D3 (130 atoms): 151 s on 16 vCPUs (AMD EPYC).", "r²SCAN+rVV10 potentials and edges of a bulk crystal in our DFT code (2 atoms): 8 s on 16 vCPUs (Intel Xeon).", "HSE06 band edges of a bulk crystal in our DFT code (2 atoms): 7 s on 16 vCPUs (AMD EPYC).", "r²SCAN+rVV10 relaxation of a slab in our DFT code, 3 runs (60 to 130 atoms): 26 to 531 s each on 16 vCPUs (AMD EPYC, Intel Xeon).", "r²SCAN+rVV10 single point of a slab in our DFT code (130 atoms): 200 s on 60 vCPUs (Intel Xeon).", "r²SCAN+rVV10 single point of a slab in our DFT code, 2 runs (60 to 70 atoms): 62 to 81 s each on 16 vCPUs (AMD EPYC, Intel Xeon).", "HSE06 band edges of PbTe, at listed points and over the zone, in our DFT code (2 atoms): 8 s on 16 vCPUs (AMD EPYC).", "HSE06 band edges of PbTe over the zone, without and with spin–orbit coupling, each started from r²SCAN, in our DFT code (2 atoms): 23 s on 16 vCPUs (Intel Xeon)."]}